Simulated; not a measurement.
{"material": "Fd-3m Si(110) on P-3m1 Rb₂PtC₂(10-10)", "family": "junctions of semiconductors and insulators", "design": {"substrate": "Rb2PtC2", "film": "Si", "fit": 1}, "method": "One abrupt interface between two stoichiometric slabs in vacuum, at 0 K, with the film strained to the substrate. Indices are on the axes of each space group's standard setting. Each crystal was relaxed beforehand in r²SCAN+rVV10 in VASP. The learned potential PET-MAD ranked its faces and endings, and with D3 chose the arrangement, and but for magnetic metals and some other magnets set the film's thinning and inner displacements and each slab's far face, which DFT holds as they are. r²SCAN+rVV10 in our DFT code (PAW, 480 eV, dipole correction) relaxed up to 6 Å on each side of the interface, and the same atoms of each slab alone, for up to three pairs of endings. The values are those of the pair with the highest work of separation less the cost of its two cuts, which is the potential's less what the bare slabs gain in DFT. Band edges are those of the unstrained bulk crystals in HSE06, plus any spin–orbit shift from r²SCAN in VASP, lined up by the atoms' potentials in each slab's middle, and followed to the interface along any field there.", "check_against_measurements": {"summary": "The valence offsets were compared with published measurements on 103 pairs, whatever face was measured, and the conduction offsets on 40, many of them derived from measured gaps. They were 0.91 and 0.93 eV off (root mean square). Half of the valence offsets were within 0.38 eV, but 19 missed by over 1 eV, and the worst by 3.9 eV. Sorted afterwards, those with a face that is said to be made neutral by a partly filled plane, or with a warning of a field, did no better than predicting no change, and those with a gap of over 6 eV were about 1.2 eV off. The work and the dipole are unchecked. About a fifth of the library was added after this comparison: most of its magnets, ordered alloys and semimetals, every crystal of over 24 atoms, and those with Pr, Nd or a noble gas.", "properties": {"valence offset": {"bar": "missed, with a mean error in a change of 0.92 eV, against a bar of 0.35 and 1.76 for predicting no change", "least_change_taken_as_resolved": "0.95 eV"}, "conduction offset": {"bar": "missed, with a mean error in a change of 0.70 eV, against a bar of 0.35 and 1.42 for predicting no change", "least_change_taken_as_resolved": "0.95 eV"}}}, "known_limit": "Our DFT code often warns that a k-mesh, which is shifted off Γ, lacks the crystal's symmetry. For 107 bulk crystals with that warning, the HSE06 gaps were within 0.1 eV of VASP's. Its effect on the slabs is untested.", "warnings": ["Nothing tests how far the two crystals would react in time, or whether this interface could be grown. Other faces, endings or oxygen contents can give very different values."], "caution": "Some of these results are doubtful; see the notes after them.", "substrate": {"formula": "Rb2PtC2", "space_group": "P-3m1", "lattice_lengths_A": [5.352, 5.352, 5.191], "face": "(10-10)", "cells_in_the_ending": 1, "outer_planes_before_relaxing": "Rb, PtC₂ at 1.5 Å", "on_the_relaxed_bare_face": "each element's outermost atom lies at a depth of 0.0 Å for Rb, 1.4 Å for C and 1.4 Å for Pt", "hse06_gap_eV": 1.49, "r2scan_rvv10_gap_without_spin_orbit_coupling_eV": 1.19, "spin_orbit_coupling_included": true, "bare_ionisation_energy_eV": 1.96, "bare_electron_affinity_eV": 0.48}, "film": {"formula": "Si", "space_group": "Fd-3m", "lattice_lengths_A": [5.431, 5.431, 5.431], "face": "(110)", "cells_in_the_ending": 1, "outer_planes_before_relaxing": "Si₂, Si₂ at 1.9 Å", "note": "The lattice lengths are the unstrained crystal's, and the bare levels the strained film's.", "hse06_gap_eV": 1.12, "r2scan_rvv10_gap_without_spin_orbit_coupling_eV": 0.72, "spin_orbit_coupling_included": false, "bare_ionisation_energy_eV": 5.53, "bare_electron_affinity_eV": 4.42}, "fit": "4 cells of Si(110) on 3 of Rb₂PtC₂(10-10), with [001] along [1-210], in 83.3 Å² and 179 atoms; the film is strained by +1.4% and −1.5% in the plane and +0.4% along its normal", "values": {"valence_offset_eV": -0.53, "conduction_offset_eV": -0.9, "work_of_separation_J_per_m2": 0.46, "shortest_distance_across_A": 3.53, "interface_dipole_eV": 3.04, "alignment": "staggered (type II), with the lower conduction edge in Si and the higher valence edge in Rb₂PtC₂"}, "standard_errors": {}, "definitions": {"valence_offset_eV": "The film's valence edge less the substrate's.", "conduction_offset_eV": "The film's conduction edge less the substrate's.", "work_of_separation_J_per_m2": "The energy to part the interface into two relaxed slabs, with the film still strained.", "shortest_distance_across_A": "The shortest distance between an atom of the substrate and one of the film.", "interface_dipole_eV": "How far joining raises the film's levels against the substrate's, from where a common vacuum level puts them."}, "search": ["the learned potential PET-MAD, with D3's dispersion, relaxed 32 placings, and has a work of separation of 0.48 J/m² for this one", "Rb₂PtC₂ ends, before relaxing and in one cell of its face, in Rb, PtC₂ at 1.5 Å", "Si ends, before relaxing and in one cell of its face, in Si₂, Si₂ at 1.9 Å", "the far face of Si, away from the interface, is capped with hydrogen, which the count of atoms includes"], "other_endings": [], "bonding": "shortest distance across 3.53 Å (Si–Rb, the film's atom first); contacts within 1.17 times their covalent radii and 0.7 Å of both atoms' shortest: Si–Rb 10.8 per nm² at 3.53–3.78 Å", "structure": {"cell_A": [[0.0, 5.352, 0.0], [-15.572, 0.0, 0.0], [0.0, 0.0, 60.48]], "symbols": "Rb Pt C C Rb Rb Pt C C Rb Rb Pt C C Rb Rb Pt C C Rb Rb Pt C C Rb Rb Pt C C Rb Rb Pt C C Rb Rb Pt C C Rb Rb Pt C C Rb Rb Pt C C Rb Rb Pt C C Rb Rb Pt C C Rb Rb Pt C C Rb Rb Pt C C Rb Rb Pt C C Rb Si Si Si Si Si Si Si Si Si Si Si Si Si Si Si Si Si Si Si Si Si Si Si Si H H Si Si Si Si Si Si Si Si Si Si Si Si Si Si Si Si Si Si Si Si Si Si Si Si H H Si Si Si Si Si Si Si Si Si Si Si Si Si Si Si Si Si Si Si Si Si Si Si Si H H Si Si Si Si Si Si Si Si Si Si Si Si Si Si Si Si Si Si Si Si Si Si Si Si H H", "substrate_atoms": 75, "positions_from_the_learned_potential_A": [[-8.75, 2.68, 7.03], [-10.6, 5.34, 8.43], [-7.37, 5.35, 8.45], [-8.63, 5.35, 8.47], [-6.64, 2.67, 10.03], [-8.97, 0.0, 11.51], [-10.38, 2.68, 13.05], [-7.15, 2.68, 13.05], [-8.42, 2.68, 13.05], [-6.66, 0.0, 14.59], [-8.91, 2.68, 16.14], [-10.38, 0.0, 17.68], [-7.15, 0.0, 17.68], [-8.42, 0.0, 17.68], [-6.66, 2.68, 19.23], [-8.91, 5.35, 20.77], [-10.38, 2.68, 22.32], [-7.15, 2.68, 22.32], [-8.42, 2.68, 22.32], [-6.64, 0.0, 23.9], [-8.93, 2.71, 25.46], [-10.4, 0.04, 26.85], [-7.18, 0.01, 26.91], [-8.44, 0.02, 26.91], [-6.82, 2.66, 28.72], [-3.56, 2.68, 7.03], [-5.41, 5.34, 8.43], [-2.18, 5.35, 8.45], [-3.44, 5.35, 8.47], [-1.45, 2.67, 10.03], [-3.78, 0.0, 11.51], [-5.19, 2.68, 13.05], [-1.96, 2.68, 13.05], [-3.23, 2.68, 13.05], [-1.47, 0.0, 14.59], [-3.72, 2.68, 16.14], [-5.19, 0.0, 17.68], [-1.96, 0.0, 17.68], [-3.23, 0.0, 17.68], [-1.47, 2.68, 19.23], [-3.72, 5.35, 20.77], [-5.19, 2.68, 22.32], [-1.96, 2.68, 22.32], [-3.23, 2.68, 22.32], [-1.49, 5.35, 23.88], [-3.77, 2.66, 25.5], [-5.22, 5.34, 26.9], [-1.99, 5.33, 26.9], [-3.25, 5.33, 26.91], [-1.44, 2.65, 28.72], [-13.94, 2.68, 7.03], [-0.22, 5.34, 8.43], [-12.56, 5.35, 8.45], [-13.82, 5.35, 8.47], [-11.83, 2.67, 10.03], [-14.16, 0.0, 11.51], [0.0, 2.68, 13.05], [-12.34, 2.68, 13.05], [-13.61, 2.68, 13.05], [-11.85, 0.0, 14.59], [-14.1, 2.68, 16.14], [0.0, 0.0, 17.68], [-12.34, 0.0, 17.68], [-13.61, 0.0, 17.68], [-11.85, 2.68, 19.23], [-14.1, 5.35, 20.77], [0.0, 2.68, 22.32], [-12.34, 2.68, 22.32], [-13.61, 2.68, 22.32], [-11.84, 0.0, 23.86], [-14.17, 2.69, 25.45], [-0.03, 5.34, 26.86], [-12.37, 0.05, 26.85], [-13.64, 0.02, 26.86], [-11.92, 2.75, 28.54], [-11.93, 3.29, 52.25], [-13.88, 1.97, 52.25], [-13.88, 0.61, 50.34], [-11.93, 4.64, 50.34], [-11.93, 3.29, 48.42], [-13.88, 1.96, 48.42], [-13.88, 0.61, 46.5], [-11.94, 4.63, 46.5], [-11.94, 3.29, 44.57], [-13.88, 1.96, 44.57], [-13.88, 0.61, 42.64], [-11.94, 4.63, 42.64], [-11.94, 3.29, 40.72], [-13.88, 1.96, 40.72], [-13.88, 0.61, 38.79], [-11.94, 4.63, 38.79], [-11.94, 3.29, 36.86], [-13.88, 1.96, 36.86], [-13.88, 0.6, 34.93], [-11.93, 4.63, 34.95], [-11.93, 3.3, 33.02], [-13.84, 1.91, 32.96], [-13.88, 0.84, 30.84], [-11.94, 5.07, 31.49], [-11.93, 4.17, 53.45], [-13.87, 1.09, 53.45], [-0.25, 3.29, 52.25], [-2.2, 1.97, 52.25], [-2.2, 0.61, 50.34], [-0.25, 4.64, 50.34], [-0.25, 3.29, 48.42], [-2.2, 1.96, 48.42], [-2.2, 0.61, 46.5], [-0.26, 4.63, 46.5], [-0.26, 3.29, 44.57], [-2.2, 1.96, 44.57], [-2.2, 0.61, 42.64], [-0.26, 4.63, 42.64], [-0.26, 3.29, 40.72], [-2.2, 1.96, 40.72], [-2.2, 0.61, 38.79], [-0.26, 4.63, 38.79], [-0.26, 3.29, 36.86], [-2.2, 1.96, 36.86], [-2.19, 0.63, 34.94], [-0.26, 4.62, 34.93], [-0.22, 3.23, 33.01], [-2.23, 2.01, 33.02], [-2.31, 0.31, 31.43], [-0.17, 4.91, 31.41], [-0.25, 4.17, 53.45], [-2.19, 1.09, 53.45], [-4.14, 3.29, 52.25], [-6.09, 1.97, 52.25], [-6.09, 0.61, 50.34], [-4.15, 4.64, 50.34], [-4.15, 3.29, 48.42], [-6.09, 1.96, 48.42], [-6.1, 0.61, 46.5], [-4.15, 4.63, 46.5], [-4.15, 3.29, 44.57], [-6.1, 1.96, 44.57], [-6.1, 0.61, 42.64], [-4.15, 4.63, 42.64], [-4.15, 3.29, 40.72], [-6.1, 1.96, 40.72], [-6.1, 0.61, 38.79], [-4.15, 4.63, 38.79], [-4.15, 3.29, 36.86], [-6.1, 1.96, 36.86], [-6.1, 0.63, 34.94], [-4.15, 4.66, 34.94], [-4.14, 3.39, 32.96], [-6.06, 2.01, 33.02], [-5.99, 0.31, 31.44], [-4.16, 4.39, 30.78], [-4.14, 4.17, 53.45], [-6.09, 1.09, 53.45], [-8.04, 3.29, 52.25], [-9.98, 1.97, 52.25], [-9.98, 0.61, 50.34], [-8.04, 4.64, 50.34], [-8.04, 3.29, 48.42], [-9.99, 1.96, 48.42], [-9.99, 0.61, 46.5], [-8.04, 4.63, 46.5], [-8.04, 3.29, 44.57], [-9.99, 1.96, 44.57], [-9.99, 0.61, 42.64], [-8.04, 4.63, 42.64], [-8.04, 3.29, 40.72], [-9.99, 1.96, 40.72], [-9.99, 0.61, 38.79], [-8.04, 4.63, 38.79], [-8.04, 3.29, 36.86], [-9.99, 1.96, 36.86], [-9.99, 0.61, 34.93], [-8.04, 4.62, 34.93], [-8.07, 3.24, 33.01], [-10.02, 1.91, 32.96], [-9.99, 0.83, 30.83], [-8.13, 4.9, 31.41], [-8.04, 4.17, 53.45], [-9.98, 1.09, 53.45]], "relaxed_positions_A": [[-8.75, 2.68, 7.03], [-10.6, 5.34, 8.43], [-7.37, 5.35, 8.45], [-8.63, 5.35, 8.47], [-6.64, 2.67, 10.03], [-8.97, 0.0, 11.51], [-10.38, 2.68, 13.05], [-7.15, 2.68, 13.05], [-8.42, 2.68, 13.05], [-6.66, 0.0, 14.59], [-8.91, 2.68, 16.14], [-10.38, 0.0, 17.68], [-7.15, 0.0, 17.68], [-8.42, 0.0, 17.68], [-6.66, 2.68, 19.23], [-8.91, 5.35, 20.77], [-10.38, 2.68, 22.32], [-7.15, 2.68, 22.32], [-8.42, 2.68, 22.32], [-6.66, 0.01, 23.88], [-8.92, 2.71, 25.44], [-10.37, 0.07, 26.94], [-7.14, 0.0, 26.96], [-8.41, 0.03, 26.97], [-6.87, 2.65, 28.71], [-3.56, 2.68, 7.03], [-5.41, 5.34, 8.43], [-2.18, 5.35, 8.45], [-3.44, 5.35, 8.47], [-1.45, 2.67, 10.03], [-3.78, 0.0, 11.51], [-5.19, 2.68, 13.05], [-1.96, 2.68, 13.05], [-3.23, 2.68, 13.05], [-1.47, 0.0, 14.59], [-3.72, 2.68, 16.14], [-5.19, 0.0, 17.68], [-1.96, 0.0, 17.68], [-3.23, 0.0, 17.68], [-1.47, 2.68, 19.23], [-3.72, 5.35, 20.77], [-5.19, 2.68, 22.32], [-1.96, 2.68, 22.32], [-3.23, 2.68, 22.32], [-1.49, 5.35, 23.87], [-3.74, 2.67, 25.48], [-5.18, 5.35, 26.98], [-1.95, 5.34, 26.96], [-3.22, 5.35, 26.98], [-1.5, 2.64, 28.71], [-13.94, 2.68, 7.03], [-0.22, 5.34, 8.43], [-12.56, 5.35, 8.45], [-13.82, 5.35, 8.47], [-11.83, 2.67, 10.03], [-14.16, 0.0, 11.51], [0.0, 2.68, 13.05], [-12.34, 2.68, 13.05], [-13.61, 2.68, 13.05], [-11.85, 0.0, 14.59], [-14.1, 2.68, 16.14], [0.0, 0.0, 17.68], [-12.34, 0.0, 17.68], [-13.61, 0.0, 17.68], [-11.85, 2.68, 19.23], [-14.1, 5.35, 20.77], [0.0, 2.68, 22.32], [-12.34, 2.68, 22.32], [-13.61, 2.68, 22.32], [-11.85, 0.0, 23.85], [-14.14, 2.69, 25.42], [0.01, 5.35, 26.93], [-12.33, 0.08, 26.9], [-13.6, 0.03, 26.92], [-11.99, 2.82, 28.58], [-11.93, 3.28, 52.23], [-13.88, 1.96, 52.23], [-13.88, 0.61, 50.32], [-11.93, 4.63, 50.32], [-11.94, 3.28, 48.4], [-13.88, 1.95, 48.4], [-13.89, 0.6, 46.48], [-11.94, 4.62, 46.48], [-11.94, 3.28, 44.55], [-13.89, 1.95, 44.55], [-13.89, 0.6, 42.62], [-11.94, 4.62, 42.62], [-11.94, 3.28, 40.7], [-13.89, 1.95, 40.7], [-13.89, 0.6, 38.77], [-11.94, 4.62, 38.77], [-11.94, 3.28, 36.84], [-13.89, 1.95, 36.84], [-13.88, 0.6, 34.9], [-11.94, 4.62, 34.94], [-11.94, 3.3, 32.99], [-13.84, 1.89, 32.93], [-13.9, 0.84, 30.79], [-11.95, 5.12, 31.53], [-11.93, 4.16, 53.43], [-13.88, 1.08, 53.43], [-0.25, 3.28, 52.23], [-2.2, 1.96, 52.23], [-2.2, 0.61, 50.32], [-0.26, 4.63, 50.32], [-0.26, 3.28, 48.4], [-2.21, 1.95, 48.4], [-2.21, 0.6, 46.48], [-0.26, 4.62, 46.48], [-0.26, 3.28, 44.55], [-2.21, 1.95, 44.55], [-2.21, 0.6, 42.62], [-0.26, 4.62, 42.62], [-0.26, 3.28, 40.7], [-2.21, 1.95, 40.7], [-2.21, 0.6, 38.77], [-0.26, 4.62, 38.77], [-0.26, 3.28, 36.84], [-2.21, 1.95, 36.84], [-2.2, 0.61, 34.91], [-0.26, 4.61, 34.9], [-0.22, 3.2, 32.99], [-2.25, 2.0, 32.99], [-2.33, 0.26, 31.44], [-0.17, 4.87, 31.39], [-0.25, 4.16, 53.43], [-2.2, 1.08, 53.43], [-4.15, 3.28, 52.23], [-6.09, 1.96, 52.23], [-6.09, 0.61, 50.32], [-4.15, 4.63, 50.32], [-4.15, 3.28, 48.4], [-6.1, 1.95, 48.4], [-6.1, 0.6, 46.48], [-4.15, 4.62, 46.48], [-4.15, 3.28, 44.55], [-6.1, 1.95, 44.55], [-6.1, 0.6, 42.62], [-4.15, 4.62, 42.62], [-4.15, 3.28, 40.7], [-6.1, 1.95, 40.7], [-6.1, 0.6, 38.77], [-4.15, 4.62, 38.77], [-4.15, 3.28, 36.84], [-6.1, 1.95, 36.84], [-6.11, 0.61, 34.91], [-4.15, 4.65, 34.92], [-4.15, 3.4, 32.94], [-6.06, 2.01, 32.99], [-6.0, 0.28, 31.44], [-4.17, 4.36, 30.74], [-4.15, 4.16, 53.43], [-6.09, 1.08, 53.43], [-8.04, 3.28, 52.23], [-9.99, 1.96, 52.23], [-9.99, 0.61, 50.32], [-8.04, 4.63, 50.32], [-8.04, 3.28, 48.4], [-9.99, 1.95, 48.4], [-9.99, 0.6, 46.48], [-8.05, 4.62, 46.48], [-8.05, 3.28, 44.55], [-9.99, 1.95, 44.55], [-9.99, 0.6, 42.62], [-8.05, 4.62, 42.62], [-8.05, 3.28, 40.7], [-9.99, 1.95, 40.7], [-9.99, 0.6, 38.77], [-8.05, 4.62, 38.77], [-8.05, 3.28, 36.84], [-9.99, 1.95, 36.84], [-10.0, 0.6, 34.9], [-8.06, 4.61, 34.9], [-8.09, 3.21, 32.98], [-10.04, 1.88, 32.92], [-10.01, 0.83, 30.76], [-8.16, 4.89, 31.4], [-8.04, 4.16, 53.43], [-9.98, 1.08, 53.43]], "largest_force_eV_per_A": 0.04}, "notes_on_the_results": {"warnings": ["The slab of Rb₂PtC₂ carries a field, by which its levels are put 0.15 eV higher at the interface than in its middle. The values are less sure for that.", "Alone, the slab of Si has states deep in its gap, as a face that isn't fully reconstructed does. Its bare levels, the dipole and the work may therefore be far from a real surface's, and so may the line-up where the crystals hardly bond.", "The joined cell has next to no gap in r²SCAN, so the offsets depend on how the states there are filled."]}, "run_times": ["structure search with the learned potential PET-MAD and D3 (179 atoms): 337 s on 16 vCPUs (AMD EPYC).", "r²SCAN+rVV10 potentials and edges of a bulk crystal in our DFT code, 2 runs (2 to 5 atoms): 4 to 5 s each on 16 vCPUs (AMD EPYC, Intel Xeon).", "HSE06 band edges of a bulk crystal in our DFT code, 2 runs (2 to 5 atoms): 6 s each on 16 vCPUs (AMD EPYC, Intel Xeon).", "r²SCAN+rVV10 relaxation of a slab in our DFT code, 3 runs (75 to 179 atoms): 193 to 1,128 s each on 16 vCPUs (Intel Xeon).", "r²SCAN+rVV10 single point of a slab in our DFT code, 3 runs (75 to 179 atoms): 37 to 324 s each on 16 vCPUs (Intel Xeon)."]}